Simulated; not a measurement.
{"formula": "RaMn2As2", "space_group": "I4/mmm", "property": "band gap", "method": {"name": "HSE06, without phonons or spin–orbit coupling, but for the values that name the coupling", "program": "dft", "known_error": "In our tests on 44 magnetic insulators of 3d metals, HSE06 missed the measured gap, mostly an edge of absorption, by 0.7 eV on average, and was usually too wide."}, "notes": ["HSE06's band edges were sought on its k-mesh, at points where the ground state's bands lie at or near their edges, and where its own levels pointed to a narrower gap. So a place that symmetry doesn't fix is usually taken from those bands, and is only rough.", "That is with the moments along c, and is only an estimate, since a magnet's band edges may be other states in the two methods.", "Coordinates of k are in the reciprocal axes of the conventional cell.", "The remaining notes are on the crystal's structure and ground state.", "Nearly all the compounds of Ra from which the hull is built are copies of like elements' compounds, so a missing competing phase is likelier than usual.", "r²SCAN+rVV10 can choose the wrong magnetic order, or give one to a crystal that really has none."], "values": {"band_gap_eV": 1.1, "gap_type": "indirect", "valence_top_at": "near k = (0.04, 0.03, 0)", "conduction_bottom_at": "zone-boundary point k = (0, 0, 1)", "least_direct_gap_eV": 1.37, "least_direct_gap_at": "zone-boundary point k = (0, 0, 1)", "band_gap_with_spin_orbit_eV": 1.06}, "structure": {"cell": {"a": 4.182, "c": 13.655}, "sites": [["Ra", "2a", 0, 0, 0], ["Mn", "4d", 0, 0.5, 0.25], ["As", "4e", 0, 0, 0.3568]], "relaxed_in": "r²SCAN+rVV10", "starting_structure": "a guess, made by putting other elements into another crystal's structure, with its cell estimated from like compounds, by learned potentials and a fit to DFT's volumes"}, "ground_state": {"method": "r²SCAN+rVV10", "program": "dft", "energy_above_hull_meV_per_atom": 0, "band_gap_eV": 0.68, "band_gap_with_spin_orbit_eV": 0.63, "magnetic_order": "antiferromagnetic"}, "notes_on_the_results": {"notes": ["The gap with spin–orbit coupling is HSE06's, less the 0.04 eV that the coupling takes from the gap in r²SCAN+rVV10 on this structure."]}, "run_times": {"this_property": ["HSE06 single point with band energies (5 atoms, 75 k-points, bands at 6 k-points, spin-polarised): 23 s on 16 vCPUs (AMD EPYC).", "HSE06 single point (5 atoms, 75 k-points, spin-polarised): 17 s on 16 vCPUs (AMD EPYC).", "Together these used 11 vCPU-minutes."]}}